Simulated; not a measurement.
{"formula": "Zr4InSn", "space_group": "P4/mcc", "property": "orbital make-up of the electronic states", "method": {"name": "r²SCAN, with Löwdin's projections of the states", "program": "our DFT code", "known_error": "In our tests on 61 crystals, our DFT code and VASP agreed within 0.05 eV on a centre and 1 point on a share nine times in ten, but another choice of orbitals often changes a share by 10 to 60% of itself, and typically moves a centre by 0.1 eV, or by 0.3 for an early metal's d and 0.7 for a metal's p."}, "notes": ["Our DFT code projects the states on free atoms' orbitals, made orthogonal by Löwdin's method, and our own script averages over energy, so counts and shares are approximate.", "A shell's centre is the mean energy of the middle 80% of its filled states, over all its element's atoms, and its marks are the means around their 10% and 90% points. Its count includes its share of the bonds, so a formally empty shell has one too.", "Energies are from the Fermi level, and states are counted down to −17 eV. A shell may have gaps between its marks, so its centre is a mean and needn't be a level. Weight in a distant band can pull a mark far out, and the centre too.", "Densities of states are of both spins, and are converged to about 5%, except beside narrow peaks and in dips. Those at the Fermi level are averaged over about 0.1 eV, so beside a steep edge they take in its tail.", "The rest of the states lies in shells that aren't named, such as most elements' outer s, or in no orbital, as between the atoms. Most metals' empty p shells aren't projected on, so their neighbours' counts and shares take in part of that weight.", "These states are calculated without spin–orbit coupling, which would split In 5p and Sn 5p."], "values": {"filled_shells": {"Zr 4d": {"electrons_per_atom": 3.0, "centre_eV": -1.11, "lower_mark_eV": -3.5, "upper_mark_eV": -0.3}, "In 5s": {"electrons_per_atom": 1.1, "centre_eV": -5.94, "lower_mark_eV": -7.5, "upper_mark_eV": -2.3}, "In 5p": {"electrons_per_atom": 2.5, "centre_eV": -2.1, "lower_mark_eV": -5.4, "upper_mark_eV": -0.5}, "Sn 5s": {"electrons_per_atom": 1.3, "centre_eV": -7.9, "lower_mark_eV": -9.7, "upper_mark_eV": -3.6}, "Sn 5p": {"electrons_per_atom": 3.0, "centre_eV": -2.76, "lower_mark_eV": -6.0, "upper_mark_eV": -1.0}}, "states_at_the_fermi_level_per_eV_per_atom": 0.72, "mean_states_per_eV_per_atom_in_ranges_from_the_fermi_level": {"−1.5 to 0 eV": 1.3, "−0.3 to 0 eV": 0.91, "0 to 0.3 eV": 0.55, "0 to 1.5 eV": 0.63}, "shares_at_the_fermi_level_percent": {"Zr 4d": 77, "In 5p": 8, "Sn 5p": 3, "the rest": 12}, "states_at_the_fermi_level_per_eV_per_atom_of_its_element": {"Zr 4d": 0.83, "In 5s": 0.013, "In 5p": 0.34, "Sn 5s": 0.008, "Sn 5p": 0.14}}, "structure": {"cell": {"a": 6.957, "c": 5.693}, "sites": [["Zr", "8m", 0.1494, 0.3518, 0], ["In", "2a", 0, 0, 0.25], ["Sn", "2c", 0.5, 0.5, 0.25]], "relaxed_in": "r²SCAN", "starting_structure": "a guess, made by putting other elements into a known structure and scaling its cell"}, "ground_state": {"method": "r²SCAN", "program": "our DFT code", "energy_above_hull_meV_per_atom": 91, "magnetic_order": "none"}, "notes_on_the_results": {"notes": ["Within 1.5 eV of the Fermi level the density of states, per eV and atom and averaged over about 0.1 eV, is highest (1.81) at −0.85 eV. It stays above half of that from −1.28 to −0.18 eV. Within 1.5 eV of the Fermi level it is lowest (0.36) at +0.40 eV."]}, "run_times": {"this_property": ["Our DFT code, r²SCAN single point with density of states (12 atoms, 150 k-points, 1,200-point k-mesh for the density of states): 27 s on 16 vCPUs (AMD EPYC)."]}}